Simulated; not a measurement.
{"series": "Core-level shifts of the host's atoms around a guest on a site of O next to P on a site of Si in zircon, ZrSiO₄", "what_changes": "the guest and the charge, and with them at times the shape or the kind of site", "about": "These values are gathered from the members' own records, and the series may have further members that aren't given here. A pair of members is compared in the methods that have both. The methods disagree on it if two put it in opposite orders, each by more than any stated margin, and it's otherwise too close to tell if one is within that margin. Signs are counted likewise. A percentage is null where the mean size is within the margin. Agreement between methods doesn't show that they're right.", "quantities": [{"quantity": "the O 1s shift of any O that is bonded to H, or else of the defect's own O, or else of the one whose bonds it changes most, or if our count of bonds finds none, of the one within 5.5 Å that has the largest initial-state shift, against its own site in the perfect crystal (or, if it's on none, the mean of the sites), in eV", "methods_and_checks": ["Each is a ΔSCF shift in VASP, with a whole core hole, on r²SCAN's structure in a cell of 180 sites, and is positive for a higher binding energy. A small v is a vacancy. This method missed its lab check: r²SCAN's shifts of hosts' atoms were a mean 56% off those measured for the same bonds at surfaces, at interfaces and in films, mostly too large at charged defects and too small at neutral ones, and its shifts of guests were 89% off. That of Si–H in silicon had the wrong sign, and no metal's line was checked."], "members": [{"member": "F_O–P_Si(0)", "note": "The O is on or near a site of its own, 1.6 Å from the nearest part of the defect, and has 1 P at 1.57 Å and 2 Zr at 2.24 to 2.27 Å. Another O's initial-state shift in r²SCAN is the other way, -0.47 eV against this one's +0.72.", "r²SCAN": 0.6, "HSE06": 0.6, "PBEsol": 0.57}, {"member": "N_O–P_Si(0)", "note": "The O is on or near a site of its own, 1.6 Å from the nearest part of the defect, and has 1 P at 1.57 Å and 2 Zr at 2.21 to 2.31 Å.", "r²SCAN": 0.63, "HSE06": 0.64, "PBEsol": 0.6}], "agreement": {"margin": 0.1, "all methods": {"on_each_member's_sign": {"agree": 2, "disagree": 0}, "on_each_pair's_order": {"agree": 0, "disagree": 0, "too_close_to_tell": 1}}, "HSE06 against r²SCAN": {"on_each_member's_sign": {"agree": 2, "disagree": 0}, "on_each_pair's_order": {"agree": 0, "disagree": 0, "too_close_to_tell": 1}, "mean_difference": 0.005, "mean_absolute_difference_as_percent_of_the_mean_size": 0.8, "mean_absolute_difference_in_changes_between_members_as_percent_of_their_mean_size": null}, "PBEsol against r²SCAN": {"on_each_member's_sign": {"agree": 2, "disagree": 0}, "on_each_pair's_order": {"agree": 0, "disagree": 0, "too_close_to_tell": 1}, "mean_difference": -0.03, "mean_absolute_difference_as_percent_of_the_mean_size": 4.9, "mean_absolute_difference_in_changes_between_members_as_percent_of_their_mean_size": null}}}]}